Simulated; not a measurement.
{"property": "binding of a point defect to a dislocation", "host": "W", "host_structure": "bcc", "dislocation": "⟨100⟩ edge dislocation", "burgers_vector": "⟨100⟩, 3.15 Å long", "line": "⟨011⟩", "glide_plane": "{011}", "defect": "Ru in place of W", "series": ["Substitutes for W, and its vacancy, at the ⟨100⟩ edge dislocation in W, by defect", "Ru in place of W at the dislocations of W, by dislocation", "Substitutional Ru at the ⟨100⟩ edge dislocation in bcc elements, by host"], "definition": "The defect's energy in the perfect crystal less that at its best place found at the core, each over the same cell without it, so that a positive value means attraction. The defect is defined by the atoms added and removed, and may take any shape.", "cell": "A periodic cell of 588 atoms, 8.9 Å long along the line, has two straight dislocations of opposite sign. Each lies 20 Å from the nearest other, and the cell was strained to cancel its mean normal stresses across the line, which leaves shear stresses of up to 0.7 GPa. One dislocation takes the defect.", "method": "Plane-wave PAW DFT in our DFT code, at 0 K, with no vibrations or spin–orbit coupling. Every run has a cutoff of 330 eV (the middle of its fade, and below the program's default for many elements), with our DFT code's larger frozen core for W, and Gaussian smearing of 0.25 eV. PBEsol relaxed the structures, at its own lattice. The values in r²SCAN and RPBE are single points on those, scaled to each one's own volume. Each supercell's energy follows our DFT code's search for lower electronic states, magnetic ones included. The reference is a perfect supercell of 252 atoms with the same length along the line. Forces are under 0.02 eV/Å, with the atoms over 11 Å across the line from the defect held, on a 1×1×2 k-mesh that is shifted by a quarter step. Half-shifted meshes of 2×2×7 and 3×3×7 in the two cells, run from the same moments with no new search, change PBEsol's binding by -0.03 eV, which is added to each method's value. They also decide between places within 0.08 eV.", "search": "At the core the learned potential PET-MAD made 47 relaxations, from unlike sites and from random leaps. DFT relaxed 4 structures: the lowest of those and some sites picked for their strain or bonding. The perfect crystal was searched likewise, with 1 in DFT.", "known_errors": "This kind of calculation narrowly missed its check against measurements. r²SCAN gave 9 of 13 bindings within a factor of 1.5 (median error 18%), while H in Al, N in Fe, O in Ta and Ag in Al were 36 to 70% too weak. Differences between like cases had 13 of 16 signs right, but a median error of 53%, where 50% was allowed. That covers only the hosts Al, Fe, Ni, Cu, Ag, Ta and W. In a test with embedded-atom potentials, this cell bound a vacancy 3% more strongly in W and 0% more strongly in Fe than a cell over twice as wide. In 5 DFT repeats, a line at least half as long again changed the binding by 0.015 eV (3%) on average. In 11 random cases, a search twice as wide and from another seed changed none by over 0.03 eV (3%). On nine bindings in Al, Cu, Mo and W, eight of them in smaller cells, r²SCAN in VASP differed by 0.012 eV (2%) on average, and by at most 0.035 eV (9%). On 27 in Al, Nb and Ta it differed by 0.029 eV (4%) on average, and most for Fe, whose moments differed too: by 0.12 eV (14%) in Ta, and by 0.23 eV in Nb, where our DFT code found no binding. In 58 tests of r²SCAN, PBEsol and RPBE on small cells, these settings gave forces within 0.5% of those at 600 eV with the default cores.", "binding_energy_eV": {"PBEsol": 1.61, "r²SCAN": 1.69, "RPBE": 1.54}, "agreement": "All find attraction. They span 0.15 eV, or 9% of their mean size.", "by_place": {"about": "PBEsol's binding at each unlike place that it relaxed, on the relaxations' mesh, plus the finer meshes' change of the best place's binding. So the other rows can be 0.1 eV off.", "columns": ["x from the core's middle (Å)", "y", "the clean site's volume (% over the crystal's)", "nearest atoms", "binding (eV)"], "rows": [[0.8, -1.5, -5.7, "11 W at 2.54–3.05 Å", 1.61], [-0.7, -1.3, 0.9, "11 W at 2.57–3.14 Å", 1.39], [1.5, 1.1, 24.5, "8 W at 2.46–3.07 Å", 0.75], [16.0, -0.6, -0.1, "14 W at 2.73–3.14 Å", 0.01, "between the dislocations"]]}, "structures_in_PBEsol": {"about": "Of the main states. Atoms are given in Å from the guest, with z along the line, and at the core y normal to {011}. The crystal's nearest neighbours are 2.73 Å apart. A Löwdin charge depends on its basis, and suits only a comparison of the two places.", "clean_core": {"atoms_unlike_the_crystal's_by_common_neighbour_analysis_in_4.46_ang_of_line": {"other": 10}}, "at_the_core": {"ang_from_the_core's_middle": 1.7, "side": "the extra half-plane's (compressed)", "clean_site's_Voronoi_volume_percent_over_the_crystal's": -5.7, "nearest_atoms": "11 W at 2.54–3.05 Å", "ang_off_its_site": 0.09, "host_atoms_that_moved_over_0.3_bonds": 0, "Lowdin_charge_e": 0.14, "moment_added_to_the_cell_muB": 0.0, "atoms": ["Ru 0.00 0.00 0.00", "W 0.57 2.48 0.00", "W -1.52 -2.05 0.00", "W 1.51 -2.06 0.00", "W 1.34 0.24 -2.24", "W 1.34 0.24 2.25", "W -1.38 0.28 -2.22", "W -1.38 0.28 2.22", "W 2.77 0.35 0.00", "W -2.76 0.43 0.00", "W 0.00 -2.09 -2.22", "W 0.00 -2.09 2.22"]}, "in_the_perfect_crystal": {"nearest_atoms": "14 W at 2.74–3.13 Å", "ang_off_its_site": 0.0, "host_atoms_that_moved_over_0.3_bonds": 0, "Lowdin_charge_e": 0.2, "moment_added_to_the_cell_muB": 0.0, "atoms": ["Ru 0.00 0.00 0.00", "W -1.58 2.24 0.00", "W 1.58 -2.24 0.00", "W -1.58 -2.24 0.00", "W 1.58 2.24 0.00", "W 1.58 0.00 -2.24", "W -1.58 0.00 -2.24", "W -1.58 0.00 2.24", "W 1.58 0.00 2.24", "W 3.13 0.00 0.00", "W -3.13 0.00 0.00", "W 0.00 2.21 -2.21", "W 0.00 -2.21 2.21", "W 0.00 -2.21 -2.21", "W 0.00 2.21 2.21"]}}, "run_times": ["PBEsol relaxation of the host alone in the dipole's cell, with a search for lower electronic states, in our DFT code (588 atoms): 131 s on one H200.", "a search of a defect's sites and shapes, with the learned potential PET-MAD, 2 runs (252 to 588 atoms): 102 to 192 s each on 16 vCPUs (AMD EPYC).", "PBEsol relaxation of the defect in the dipole's cell, with a search for lower electronic states, in our DFT code, 4 runs (588 atoms): 118 to 131 s each on one H100.", "PBEsol single point of the host alone in the dipole's cell, on a finer mesh, in our DFT code (588 atoms): 66 s on one H200.", "PBEsol single point of the defect in the dipole's cell, on a finer mesh, in our DFT code (588 atoms): 70 s on one H100.", "r²SCAN single point of the defect in the dipole's cell, with a search for lower electronic states, in our DFT code (588 atoms): 184 s on one H100.", "r²SCAN single point of the host alone in the dipole's cell, with a search for lower electronic states, in our DFT code (588 atoms): 182 s on one H200.", "RPBE single point of the defect in the dipole's cell, with a search for lower electronic states, in our DFT code (588 atoms): 101 s on one H100.", "RPBE single point of the host alone in the dipole's cell, with a search for lower electronic states, in our DFT code (588 atoms): 100 s on one H200.", "PBEsol relaxation of the host alone in the perfect supercell, with a search for lower electronic states, in our DFT code (252 atoms): 553 s on 16 vCPUs (AMD EPYC).", "PBEsol relaxation of the defect in the perfect supercell, with a search for lower electronic states, in our DFT code (252 atoms): 51 s on one H100.", "PBEsol single point of the host alone in the perfect supercell, on a finer mesh, in our DFT code (252 atoms): 38 s on one H200.", "PBEsol single point of the defect in the perfect supercell, on a finer mesh, in our DFT code (252 atoms): 33 s on one H100.", "r²SCAN single point of the defect in the perfect supercell, with a search for lower electronic states, in our DFT code (252 atoms): 43 s on one H100.", "r²SCAN single point of the host alone in the perfect supercell, with a search for lower electronic states, in our DFT code (252 atoms): 1,137 s on 16 vCPUs (AMD EPYC).", "RPBE single point of the defect in the perfect supercell, with a search for lower electronic states, in our DFT code (252 atoms): 30 s on one H100.", "RPBE single point of the host alone in the perfect supercell, with a search for lower electronic states, in our DFT code (252 atoms): 642 s on 16 vCPUs (AMD EPYC)."]}